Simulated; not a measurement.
{"material": "Pmmn CuTe(001) on I4/mmm Ba₂ZrS₄(001)", "family": "metals on semiconductors and insulators", "design": {"substrate": "Ba2ZrS4", "film": "CuTe", "fit": 1}, "method": "One abrupt interface between two stoichiometric slabs in vacuum, at 0 K, with the film strained to the substrate. Indices are on the axes of each space group's standard setting. Each crystal was relaxed beforehand in r²SCAN+rVV10 in VASP. The learned potential PET-MAD ranked its faces and endings, and with D3 chose the arrangement, and but for magnetic metals and some other magnets set the film's thinning and inner displacements and each slab's far face, which DFT holds as they are. r²SCAN+rVV10 in our DFT code (PAW, 480 eV, dipole correction) relaxed up to 6 Å on each side of the interface, and the same atoms of each slab alone, for up to three pairs of endings. The values are those of the pair with the highest work of separation less the cost of its two cuts, which is the potential's less what the bare slabs gain in DFT. Band edges are those of the unstrained bulk crystals in HSE06, plus any spin–orbit shift from r²SCAN in VASP, lined up by the atoms' potentials in each slab's middle, and followed to the interface along any field there.", "check_against_measurements": {"summary": "The barriers were compared with published measurements on 249 pairs, whatever face was measured and with a pair's two barriers related by its measured gap, and were 0.45 eV off for electrons and 0.53 for holes (root mean square), with the largest misses on wide gaps. Their differences between two substrates under one metal beat predicting none, though for electrons only narrowly without the gaps of over 5 eV, but those between two metals on one substrate didn't: they were 0.44 eV off against 0.38, though 70% of those measured at 0.2 eV or more had the right sign. The works were compared with those of 62 pairs, mostly from liquid drops on ceramics or glass and then raised by 28% (the median by which the solid metals' calculated surface energies exceed their liquids' measured surface tensions), and were 0.76 J/m² too high on average, most of all on nitrides, SiC and diamond, and their differences were worse than predicting none (1.04 against 0.54 J/m²). The dipole is unchecked. Where two metals' barriers were calculated to differ by 0.65 eV or more, the measured difference was typically a third of that, so a ranking of metals is the calculation's, and may not hold in real contacts. The 25 electron barriers that were calculated at 0.6 eV or less, with 1.5 eV or more for holes, were 0.5 eV too low on average. About a fifth of the library was added after this comparison: most of its magnets, ordered alloys and semimetals, every crystal of over 24 atoms, and those with Pr, Nd or a noble gas. Eleven electron barriers with those metals, seven of them Cr's, were then 0.77 eV off, or 0.43 without Cr on BN, which was 2.2 eV too low. Three more were stopped unfinished.", "properties": {"electron barrier": {"bar": "missed, with an error in a change of substrate of 0.63 eV, against a bar of 0.40 and 1.31 for predicting no change", "least_change_taken_as_resolved": "0.65 eV"}, "hole barrier": {"bar": "missed, with an error in a change of substrate of 0.80 eV, against a bar of 0.40 and 1.71 for predicting no change", "least_change_taken_as_resolved": "0.8 eV"}}, "failed": {"a barrier's change between two metals on one substrate": "an error of 0.44 eV, against a bar of 0.40 and 0.38 for predicting no change", "work of separation": "an error in a change of 1.04 J/m², against a bar of 0.45 and 0.54 for predicting no change"}}, "warnings": ["Nothing tests how far the two crystals would react in time, or whether this interface could be grown. Other faces, endings or oxygen contents can give very different values."], "caution": "Some of these results are doubtful; see the notes after them.", "substrate": {"formula": "Ba2ZrS4", "space_group": "I4/mmm", "lattice_lengths_A": [4.958, 4.958, 15.764], "face": "(001)", "cells_in_the_ending": 1, "outer_planes_before_relaxing": "S, Ba at 0.3 Å, ZrS₂ at 2.6 Å", "on_the_relaxed_bare_face": "each element's outermost atom lies at a depth of 0.0 Å for S, 0.4 Å for Ba and 2.5 Å for Zr", "hse06_gap_eV": 1.36, "r2scan_rvv10_gap_without_spin_orbit_coupling_eV": 0.9, "spin_orbit_coupling_included": true, "bare_ionisation_energy_eV": 4.93, "bare_electron_affinity_eV": 3.57}, "film": {"formula": "CuTe", "space_group": "Pmmn", "lattice_lengths_A": [3.195, 3.984, 7.101], "face": "(001)", "cells_in_the_ending": 1, "outer_planes_before_relaxing": "Te, Cu at 1.7 Å, Cu at 2.2 Å", "on_the_relaxed_bare_face": "each element's outermost atom lies at a depth of 0.0 Å for Te and 1.7 Å for Cu", "note": "The lattice lengths are the unstrained crystal's, and the bare levels the strained film's.", "bare_work_function_eV": 4.53}, "fit": "8 cells of CuTe(001) on 4 of Ba₂ZrS₄(001), with [110] along [010], in 98.3 Å² and 148 atoms; the film is strained by +0.3% and −3.7% in the plane and +1.7% along its normal", "values": {"electron_barrier_eV": 0.82, "hole_barrier_eV": 0.54, "work_of_separation_J_per_m2": 0.32, "shortest_distance_across_A": 3.43, "interface_dipole_eV": 0.13}, "standard_errors": {}, "definitions": {"electron_barrier_eV": "The substrate's conduction edge less the Fermi level.", "hole_barrier_eV": "The Fermi level less the substrate's valence edge.", "work_of_separation_J_per_m2": "The energy to part the interface into two relaxed slabs, with the film still strained.", "shortest_distance_across_A": "The shortest distance between an atom of the substrate and one of the film.", "interface_dipole_eV": "How far joining raises the film's levels against the substrate's, from where a common vacuum level puts them."}, "search": ["the learned potential PET-MAD, with D3's dispersion, relaxed 32 placings, and has a work of separation of 0.35 J/m² for this one", "Ba₂ZrS₄ ends, before relaxing and in one cell of its face, in S, Ba at 0.3 Å, ZrS₂ at 2.6 Å", "CuTe ends, before relaxing and in one cell of its face, in Te, Cu at 1.7 Å, Cu at 2.2 Å"], "other_endings": [], "bonding": "shortest distance across 3.43 Å (Te–S, the film's atom first); contacts within 1.17 times their covalent radii and 0.7 Å of both atoms' shortest: Te–Ba 6.1 per nm² at 3.80–4.13 Å", "structure": {"cell_A": [[4.958, 0.0, 0.0], [0.0, 19.834, 0.0], [0.0, 0.0, 48.0]], "symbols": "S Ba Zr S S Ba S S Ba Zr S S Ba S S Ba Zr S S Ba S S Ba Zr S S Ba S S Ba Zr S S Ba S S Ba Zr S S Ba S S Ba Zr S S Ba S S Ba Zr S S Ba S S Ba Zr S S Ba S S Ba Zr S S Ba S S Ba Zr S S Ba S S Ba Zr S S Ba S Te Cu Cu Te Te Cu Cu Te Te Cu Cu Te Te Cu Cu Te Te Cu Cu Te Te Cu Cu Te Te Cu Cu Te Te Cu Cu Te Te Cu Cu Te Te Cu Cu Te Te Cu Cu Te Te Cu Cu Te Te Cu Cu Te Te Cu Cu Te Te Cu Cu Te Te Cu Cu Te", "substrate_atoms": 84, "positions_from_the_learned_potential_A": [[4.95, 4.95, 6.51], [2.49, 2.48, 6.94], [0.0, 4.96, 9.04], [2.48, 4.96, 9.08], [0.01, 2.48, 9.08], [2.48, 2.48, 11.32], [0.0, 0.0, 11.66], [2.48, 2.48, 14.38], [0.0, 0.0, 14.73], [2.48, 2.48, 16.96], [4.96, 2.48, 16.96], [2.48, 4.96, 16.96], [4.96, 4.96, 19.2], [2.48, 2.48, 19.54], [4.96, 4.96, 22.26], [2.48, 2.48, 22.61], [0.0, 0.0, 24.9], [2.47, 19.82, 24.84], [4.96, 2.48, 24.84], [2.48, 2.46, 27.02], [4.9, 0.07, 27.41], [4.95, 9.91, 6.51], [2.49, 7.44, 6.94], [0.0, 9.91, 9.04], [2.48, 9.91, 9.08], [0.01, 7.44, 9.08], [2.48, 7.44, 11.32], [0.0, 4.96, 11.66], [2.48, 7.44, 14.38], [0.0, 4.96, 14.73], [2.48, 7.44, 16.96], [4.96, 7.44, 16.96], [2.48, 9.92, 16.96], [4.96, 9.92, 19.2], [2.48, 7.44, 19.54], [4.96, 9.92, 22.26], [2.48, 7.44, 22.61], [0.0, 4.96, 24.88], [2.48, 4.95, 24.83], [0.01, 7.44, 24.8], [2.48, 7.43, 27.03], [4.94, 5.03, 27.38], [4.95, 14.87, 6.51], [2.49, 12.39, 6.94], [0.0, 14.87, 9.04], [2.48, 14.87, 9.08], [0.01, 12.39, 9.08], [2.48, 12.4, 11.32], [0.0, 9.92, 11.66], [2.48, 12.4, 14.38], [0.0, 9.92, 14.73], [2.48, 12.4, 16.96], [4.96, 12.4, 16.96], [2.48, 14.88, 16.96], [4.96, 14.88, 19.2], [2.48, 12.4, 19.54], [4.96, 14.88, 22.26], [2.48, 12.4, 22.61], [0.0, 9.91, 24.88], [2.49, 9.93, 24.84], [0.01, 12.39, 24.86], [2.48, 12.4, 27.05], [0.04, 9.85, 27.39], [4.95, 19.83, 6.51], [2.49, 17.35, 6.94], [0.0, 19.83, 9.04], [2.48, 19.83, 9.08], [0.01, 17.35, 9.08], [2.48, 17.35, 11.32], [0.0, 14.88, 11.66], [2.48, 17.35, 14.38], [0.0, 14.88, 14.73], [2.48, 17.35, 16.96], [4.96, 17.35, 16.96], [2.48, 19.83, 16.96], [4.96, 19.83, 19.2], [2.48, 17.35, 19.54], [4.96, 19.83, 22.26], [2.48, 17.35, 22.61], [4.96, 14.87, 24.9], [2.48, 14.88, 24.85], [0.0, 17.35, 24.89], [2.48, 17.34, 27.07], [0.02, 14.83, 27.42], [3.38, 18.74, 41.49], [4.94, 17.51, 39.83], [2.47, 17.52, 39.24], [4.01, 16.27, 37.59], [3.4, 18.76, 34.49], [4.95, 17.52, 32.84], [2.47, 17.5, 32.26], [4.01, 16.3, 30.57], [0.28, 1.39, 41.49], [1.84, 0.16, 39.83], [4.33, 0.16, 39.24], [0.91, 18.75, 37.59], [0.3, 1.38, 34.48], [1.83, 0.11, 32.84], [4.33, 0.16, 32.24], [0.92, 18.72, 30.57], [4.0, 6.35, 41.49], [0.6, 5.11, 39.83], [3.09, 5.12, 39.24], [4.63, 3.87, 37.59], [4.0, 6.37, 34.47], [0.57, 5.06, 32.85], [3.06, 5.12, 32.24], [4.64, 3.86, 30.58], [2.14, 3.87, 41.49], [3.7, 2.64, 39.83], [1.23, 2.64, 39.24], [2.77, 1.39, 37.59], [2.15, 3.87, 34.49], [3.76, 2.7, 32.84], [1.26, 2.63, 32.25], [2.77, 1.38, 30.6], [0.9, 8.83, 41.49], [2.46, 7.59, 39.83], [4.95, 7.6, 39.24], [1.53, 6.35, 37.59], [0.91, 8.82, 34.47], [2.47, 7.61, 32.79], [4.94, 7.6, 32.23], [1.51, 6.33, 30.58], [4.62, 13.78, 41.49], [1.22, 12.55, 39.83], [3.71, 12.56, 39.24], [0.29, 11.31, 37.59], [4.63, 13.8, 34.48], [1.2, 12.52, 32.82], [3.69, 12.57, 32.24], [0.28, 11.32, 30.57], [2.76, 11.31, 41.49], [4.32, 10.07, 39.83], [1.85, 10.08, 39.24], [3.39, 8.83, 37.59], [2.76, 11.32, 34.48], [4.34, 10.11, 32.84], [1.86, 10.09, 32.23], [3.4, 8.85, 30.56], [1.52, 16.26, 41.49], [3.08, 15.03, 39.83], [0.61, 15.04, 39.24], [2.15, 13.79, 37.59], [1.52, 16.26, 34.48], [3.09, 15.04, 32.83], [0.6, 15.03, 32.23], [2.15, 13.8, 30.58]], "relaxed_positions_A": [[4.95, 4.95, 6.51], [2.49, 2.48, 6.94], [0.0, 4.96, 9.04], [2.48, 4.96, 9.08], [0.01, 2.48, 9.08], [2.48, 2.48, 11.32], [0.0, 0.0, 11.66], [2.48, 2.48, 14.38], [0.0, 0.0, 14.73], [2.48, 2.48, 16.96], [4.96, 2.48, 16.96], [2.48, 4.96, 16.96], [4.96, 4.96, 19.2], [2.48, 2.48, 19.54], [4.96, 4.96, 22.26], [2.48, 2.48, 22.61], [-0.01, 0.0, 24.88], [2.47, 19.82, 24.85], [4.96, 2.48, 24.84], [2.48, 2.48, 27.02], [4.91, 0.06, 27.42], [4.95, 9.91, 6.51], [2.49, 7.44, 6.94], [0.0, 9.91, 9.04], [2.48, 9.91, 9.08], [0.01, 7.44, 9.08], [2.48, 7.44, 11.32], [0.0, 4.96, 11.66], [2.48, 7.44, 14.38], [0.0, 4.96, 14.73], [2.48, 7.44, 16.96], [4.96, 7.44, 16.96], [2.48, 9.92, 16.96], [4.96, 9.92, 19.2], [2.48, 7.44, 19.54], [4.96, 9.92, 22.26], [2.48, 7.44, 22.61], [-0.0, 4.96, 24.86], [2.48, 4.95, 24.84], [0.0, 7.44, 24.8], [2.48, 7.44, 27.03], [4.93, 5.02, 27.38], [4.95, 14.87, 6.51], [2.49, 12.39, 6.94], [0.0, 14.87, 9.04], [2.48, 14.87, 9.08], [0.01, 12.39, 9.08], [2.48, 12.4, 11.32], [0.0, 9.92, 11.66], [2.48, 12.4, 14.38], [0.0, 9.92, 14.73], [2.48, 12.4, 16.96], [4.96, 12.4, 16.96], [2.48, 14.88, 16.96], [4.96, 14.88, 19.2], [2.48, 12.4, 19.54], [4.96, 14.88, 22.26], [2.48, 12.4, 22.61], [0.01, 9.91, 24.86], [2.49, 9.93, 24.84], [-0.0, 12.39, 24.85], [2.47, 12.4, 27.04], [0.05, 9.86, 27.39], [4.95, 19.83, 6.51], [2.49, 17.35, 6.94], [0.0, 19.83, 9.04], [2.48, 19.83, 9.08], [0.01, 17.35, 9.08], [2.48, 17.35, 11.32], [0.0, 14.88, 11.66], [2.48, 17.35, 14.38], [0.0, 14.88, 14.73], [2.48, 17.35, 16.96], [4.96, 17.35, 16.96], [2.48, 19.83, 16.96], [4.96, 19.83, 19.2], [2.48, 17.35, 19.54], [4.96, 19.83, 22.26], [2.48, 17.35, 22.61], [4.96, 14.87, 24.88], [2.48, 14.88, 24.86], [-0.0, 17.35, 24.89], [2.48, 17.35, 27.05], [0.02, 14.83, 27.43], [3.39, 18.75, 41.72], [4.95, 17.51, 40.05], [2.47, 17.52, 39.46], [4.01, 16.27, 37.81], [3.4, 18.74, 34.55], [4.95, 17.52, 32.89], [2.47, 17.5, 32.31], [4.02, 16.3, 30.61], [0.29, 1.39, 41.72], [1.85, 0.16, 40.05], [4.33, 0.16, 39.46], [0.91, 18.75, 37.81], [0.3, 1.39, 34.53], [1.81, 0.1, 32.89], [4.31, 0.14, 32.29], [0.91, 18.71, 30.62], [4.01, 6.35, 41.72], [0.61, 5.12, 40.05], [3.09, 5.12, 39.46], [4.63, 3.87, 37.81], [3.99, 6.37, 34.5], [0.55, 5.04, 32.9], [3.05, 5.1, 32.27], [4.65, 3.86, 30.61], [2.15, 3.87, 41.72], [3.71, 2.64, 40.05], [1.23, 2.64, 39.46], [2.77, 1.39, 37.81], [2.16, 3.87, 34.55], [3.76, 2.7, 32.88], [1.26, 2.62, 32.3], [2.78, 1.38, 30.65], [0.91, 8.83, 41.72], [2.47, 7.6, 40.05], [4.95, 7.6, 39.46], [1.53, 6.35, 37.81], [0.92, 8.82, 34.5], [2.46, 7.6, 32.8], [4.93, 7.59, 32.26], [1.49, 6.3, 30.61], [4.63, 13.79, 41.72], [1.23, 12.56, 40.05], [3.71, 12.56, 39.46], [0.29, 11.31, 37.81], [4.63, 13.78, 34.51], [1.18, 12.51, 32.84], [3.67, 12.55, 32.27], [0.26, 11.31, 30.58], [2.77, 11.31, 41.72], [4.33, 10.08, 40.05], [1.85, 10.08, 39.46], [3.39, 8.83, 37.81], [2.75, 11.31, 34.52], [4.34, 10.11, 32.87], [1.85, 10.08, 32.25], [3.41, 8.87, 30.59], [1.53, 16.27, 41.72], [3.09, 15.03, 40.05], [0.61, 15.04, 39.46], [2.15, 13.79, 37.81], [1.53, 16.25, 34.54], [3.09, 15.05, 32.86], [0.6, 15.03, 32.27], [2.14, 13.8, 30.61]], "largest_force_eV_per_A": 0.052}, "notes_on_the_results": {"known_limit": "Against measurements of liquid metals on crystals with a gap, this method's works of separation did worse than predicting no change. They are those of ideal, clean faces, and can be many times the measured ones, above all on diamond, SiC and nitrides. Our DFT code often warns that a k-mesh, which is shifted off Γ, lacks the crystal's symmetry. For 107 bulk crystals with that warning, the HSE06 gaps were within 0.1 eV of VASP's. Its effect on the slabs is untested. "}, "run_times": ["structure search with the learned potential PET-MAD and D3 (148 atoms): 134 s on 16 vCPUs (AMD EPYC).", "r²SCAN+rVV10 potentials and edges of a bulk crystal in our DFT code (7 atoms): 7 s on 16 vCPUs (AMD EPYC).", "HSE06 band edges of a bulk crystal in our DFT code (7 atoms): 10 s on 16 vCPUs (AMD EPYC).", "r²SCAN+rVV10 relaxation of a slab in our DFT code, 3 runs (64 to 148 atoms): 71 to 1,475 s each on 16 vCPUs (Intel Xeon).", "r²SCAN+rVV10 single point of a slab in our DFT code (148 atoms): 424 s on 60 vCPUs (Intel Xeon).", "r²SCAN+rVV10 single point of a slab in our DFT code, 2 runs (64 to 84 atoms): 169 to 267 s each on 16 vCPUs (Intel Xeon)."]}